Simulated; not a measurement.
{"property": "how strain changes a point defect's energies", "host": "polar Hf0.5Zr0.5O2 with its cations ordered", "formula": "HfZrO4", "defect": "C on a site of O paired with Ga on a site of Hf", "symbol": "C_O–Ga_Hf", "method": "Plane-wave PAW DFT, in a supercell of 144 sites with one k-point away from Γ, Gaussian smearing of 0.01 eV and no symmetry, at 0 K and without vibrations, dispersion or spin–orbit coupling. Each charge starts from its own lowest site, structure and spin, which a search of many sites, rebonded shapes and random moves had found in r²SCAN and HSE06, without strain and with an older build. HSE06 relaxed the atoms to 0.005 eV/Å without strain, and to 0.01 at each strain of the series. DD-r²SCAN and r²SCAN each moved the atoms again, without strain. Each method has its own lattice and elastic constants, and its cutoff's middle is 510 eV in HSE06, 570 eV in DD-r²SCAN and 570 eV in r²SCAN. DD-r²SCAN is a dielectric-dependent global hybrid on r²SCAN, whose 20.5% of exact exchange is the inverse of r²SCAN's optical permittivity. Each relaxed cell was searched for lower electronic states. A strained one starts from the unstrained structure and magnetic order, so another form may come lower under strain. Dipoles come from the stress less the perfect supercell's, averaged over the defect's own symmetry. Charged formation energies have Kumagai and Oba's correction, with r²SCAN's static permittivity and its slope in the strain. Their dipoles take the band edge's own slope, in place of the program's estimated offset.", "known_error": "Against measurements, and as a share of their mean size, HSE06 missed the volumes of 12 dopants in Si, Ge, GaAs and diamond by 20% on average, the pressure shifts of 16 levels in Si, Ge, GaAs and InP by 19%, and the traceless dipoles of 6 defects in Si and diamond by 26%, with every clear sign right. Most of those levels' shifts are largely the band's own. No other host was checked, and so no oxide or nitride.", "definitions": "Strain and stress are positive in tension. The conventional cell's a lies along x and its b in the plane of x and y, and tensors are listed as xx, yy, zz, yz, xz and xy. The elastic dipole is minus the formation energy's slope in the strain, with the atoms' chemical potentials fixed. The relaxation volume is that energy's slope in the pressure, where 1 Å³ is 6.24 meV/GPa. It's the crystal's change of volume at a fixed number of sites. An atom's listed neighbours are only its nearest, and may leave out bonds that are over about a tenth longer. A charged defect's values depend on where its electrons go, and have the Fermi level tied to the valence band's top unless they name the conduction band. Where a strain splits either edge, dipoles and slopes take its mean, while the series takes the highest valence state and the lowest conduction one. Under biaxial strain the crystal is a film on the named plane with a free face, and under uniaxial stress a bar along the named direction with free sides, both by linear elasticity. The values hold only for the printed form and its copies under the host's symmetry. Any form on an unlike site or along an unlike bond wasn't strained, though it can lie close in energy and have slopes of the other sign.", "notes": ["By the search it can also take the charge +5, at which it wasn't strained."], "host_crystal": {"space_group": "Pc", "a_b_c_Å": {"HSE06": [5.256, 5.046, 5.072], "DD-r²SCAN": [5.242, 5.034, 5.059], "r²SCAN": [5.265, 5.051, 5.078]}, "β_in_HSE06_degrees": 90.2, "volume_per_atom_Å3": {"HSE06": 11.21, "DD-r²SCAN": 11.13, "r²SCAN": 11.25}, "bulk_modulus_GPa": {"HSE06": 215, "DD-r²SCAN": 227, "r²SCAN": 214}, "elastic_constants_in_HSE06_GPa": {"C11": 370, "C12": 141, "C13": 105, "C22": 415, "C23": 132, "C25": 3, "C33": 406, "C35": 3, "C44": 95, "C46": -2, "C55": 88, "C66": 130}, "band_gap_eV": {"HSE06": 5.63, "DD-r²SCAN": 6.36, "r²SCAN": 4.47}, "gap_under_pressure_meV_per_GPa": {"HSE06": 10.9, "DD-r²SCAN": 13.5, "r²SCAN": 13.0}, "dipole_to_add_per_unit_charge_for_the_conduction_band_in_HSE06_eV": [-0.3, 3.6, 4.3, 0.0, 0.6, 0.0]}, "states": [{"charge": 3, "net_spin_μB": 0, "structure_in_HSE06": {"point_group_within_0.1_Å": "1", "in_words": "One C lies between the sites, with 3 O at 1.40 to 1.43 Å and 1 Ga at 1.95 Å. One Ga has 3 O at 1.83 to 1.96 Å, 1 C at 1.95 Å and 1 O at 2.16 Å, and lies 0.93 Å from a site of Hf, which in the perfect crystal has 7 neighbours at a mean 2.15 Å. A site of O, which in the perfect crystal has 3 neighbours at a mean 2.10 Å, is empty, with 1 Zr at 2.25 Å, 1 Ga at 2.37 Å and 1 Zr at 2.42 Å from its middle. The host's other largest moves are O by 0.61 Å and O by 0.47 Å.", "nearest_atoms_Å": ["C 0.79 -0.56 -0.72", "Ga -1.10 -0.11 -0.51", "O 1.57 0.50 -1.18", "O 1.28 -1.16 0.46", "O 0.93 -1.57 -1.71", "O -1.20 1.46 -1.44", "O -1.65 -1.40 0.75", "O -1.90 -1.33 -1.82", "O -1.94 1.15 1.02", "Zr -0.63 2.53 2.05", "Zr 2.35 -0.32 2.09"]}, "Bader_charges_and_volumes_in_HSE06": "C +1.21 e and 5.4 Å³; Ga +1.84 e and 8.4 Å³; the perfect host's Hf +2.78 e and 9.7 Å³; the perfect host's O -1.38 e and 11.9 Å³; the perfect host's Zr +2.74 e and 9.8 Å³", "elastic_dipole_eV": {"HSE06": [22.3, 4.8, 3.9, -3.5, 0.4, -4.5], "DD-r²SCAN": [21.8, 4.1, 3.2, -3.3, 0.6, -4.6], "r²SCAN": [21.7, 4.8, 3.6, -3.2, 0.6, -4.3]}, "relaxation_volume_Å3": {"HSE06": 8.3, "DD-r²SCAN": 7.1, "r²SCAN": 7.8}, "relaxation_volume_with_the_Fermi_level_at_the_conduction_band_Å3": {"HSE06": 13.5, "DD-r²SCAN": 13.6, "r²SCAN": 14.1}, "slopes_of_the_formation_energy": {"meV_per_%_of_biaxial_strain": {"(0 0 1)": {"HSE06": -248, "DD-r²SCAN": -240, "r²SCAN": -243}}, "meV_per_%_of_strain_under_uniaxial_stress": {"[1 0 0]": {"HSE06": -203, "DD-r²SCAN": -200, "r²SCAN": -197}}}}, {"charge": 1, "net_spin_μB": 0, "structure_in_HSE06": {"point_group_within_0.1_Å": "1", "in_words": "One C lies between the sites, with 2 O at 1.44 to 1.48 Å and 1 Ga at 1.93 Å. One Ga has 1 O at 1.86 Å, 1 C at 1.93 Å and 3 O at 2.01 to 2.05 Å, and lies 0.49 Å from a site of Hf, which in the perfect crystal has 7 neighbours at a mean 2.15 Å. A site of O, which in the perfect crystal has 4 neighbours at a mean 2.19 Å, is empty, with 2 Zr at 2.30 to 2.40 Å, 1 Hf at 2.33 Å and 1 Ga at 2.44 Å from its middle. The host's other largest moves are O by 0.48 Å.", "nearest_atoms_Å": ["C 0.51 0.02 0.65", "Ga 0.41 -0.55 -1.19", "O 0.89 -1.13 1.43", "O 1.72 0.86 0.67", "O -0.46 -2.15 -1.57", "O 2.15 -1.50 -1.52", "O 1.54 0.92 -2.00", "O -1.15 0.56 -1.94", "Zr 0.24 1.97 1.93", "Hf -2.19 1.98 -0.78", "Zr -2.53 -0.56 1.92"]}, "Bader_charges_and_volumes_in_HSE06": "C +0.11 e and 10.2 Å³; Ga +1.82 e and 8.3 Å³", "elastic_dipole_eV": {"HSE06": [4.4, -0.9, 10.4, -1.5, -0.4, 2.7], "DD-r²SCAN": [3.6, -1.2, 9.8, -1.4, -0.1, 2.9], "r²SCAN": [3.9, -0.4, 9.6, -1.4, -0.2, 2.8]}, "relaxation_volume_Å3": {"HSE06": 3.7, "DD-r²SCAN": 3.1, "r²SCAN": 3.5}, "relaxation_volume_with_the_Fermi_level_at_the_conduction_band_Å3": {"HSE06": 5.4, "DD-r²SCAN": 5.3, "r²SCAN": 5.6}, "slopes_of_the_formation_energy": {"meV_per_%_of_biaxial_strain": {"(0 0 1)": {"HSE06": 25, "DD-r²SCAN": 35, "r²SCAN": 22}}, "meV_per_%_of_strain_under_uniaxial_stress": {"[1 0 0]": {"HSE06": -29, "DD-r²SCAN": -23, "r²SCAN": -23}}}}, {"charge": -3, "net_spin_μB": 0, "structure_in_HSE06": {"point_group_within_0.1_Å": "1", "in_words": "One Ga has 3 O at 1.93 to 2.05 Å and 1 C at 1.94 Å, and lies 0.41 Å from a site of Hf, which in the perfect crystal has 7 neighbours at a mean 2.15 Å. One C has 1 Ga at 1.94 Å, 2 Zr at 2.14 to 2.18 Å and 1 Hf at 2.17 Å, and lies 0.17 Å from a site of O, which in the perfect crystal has 4 neighbours at a mean 2.19 Å. The host's other largest moves are O by 0.33 Å.", "nearest_atoms_Å": ["C -0.65 -0.58 0.43", "Ga 0.64 0.59 -0.43", "O -0.21 2.02 -1.41", "O 1.30 1.42 1.23", "O 2.34 1.27 -1.36", "Zr 0.35 -1.95 1.75", "Zr -2.19 0.26 1.73", "Hf -1.88 -1.97 -0.69", "O -1.04 -0.87 -2.20"]}, "Bader_charges_and_volumes_in_HSE06": "Ga +1.77 e and 8.8 Å³; C -1.77 e and 14.3 Å³", "elastic_dipole_eV": {"HSE06": [5.0, 18.8, 17.8, 2.7, 2.6, -0.5], "DD-r²SCAN": [5.6, 19.6, 18.8, 2.9, 2.5, -0.5], "r²SCAN": [5.1, 18.5, 18.0, 2.5, 2.4, -0.4]}, "relaxation_volume_Å3": {"HSE06": 9.8, "DD-r²SCAN": 10.1, "r²SCAN": 10.1}, "relaxation_volume_with_the_Fermi_level_at_the_conduction_band_Å3": {"HSE06": 4.6, "DD-r²SCAN": 3.6, "r²SCAN": 3.8}, "slopes_of_the_formation_energy": {"meV_per_%_of_biaxial_strain": {"(0 0 1)": {"HSE06": -133, "DD-r²SCAN": -139, "r²SCAN": -128}}, "meV_per_%_of_strain_under_uniaxial_stress": {"[1 0 0]": {"HSE06": 33, "DD-r²SCAN": 35, "r²SCAN": 34}}}}], "levels": [{"transition": "(+3/+1)", "notes": ["These charges' lowest forms are different centres, on unlike sites, along unlike axes or with their parts exchanged. So this level and its shifts hold only if the defect can move from one to the other."], "above_the_valence_band_eV": {"HSE06": 3.05, "DD-r²SCAN": 3.34, "r²SCAN": 2.14}, "growth_of_its_distance_from_the_valence_band_meV_per_GPa": {"HSE06": -14, "DD-r²SCAN": -13, "r²SCAN": -14}, "growth_of_its_distance_from_the_conduction_band_meV_per_GPa": {"HSE06": 25, "DD-r²SCAN": 26, "r²SCAN": 27}}, {"transition": "(+1/-3)", "above_the_valence_band_eV": {"HSE06": 3.58, "DD-r²SCAN": 3.94, "r²SCAN": 2.73}, "growth_of_its_distance_from_the_valence_band_meV_per_GPa": {"HSE06": 10, "DD-r²SCAN": 11, "r²SCAN": 10}, "growth_of_its_distance_from_the_conduction_band_meV_per_GPa": {"HSE06": 1, "DD-r²SCAN": 3, "r²SCAN": 3}}], "agreement_of_the_methods": "Each of the defect's volumes and slopes has 3 methods. Of the 15 that aren't close to zero, they agree on every sign, and their range is a median 8% of the largest size. They agree on the order of the charges' volumes.", "series_in_HSE06": {"hydrostatic_pressure": {"volume_change_%": [-1.5, 0.0, 1.5], "pressure_GPa": [3.38, 0.0, -3.06], "band_gap_eV": [5.668, 5.627, 5.598], "charge_+3": {"change_in_formation_energy_meV": [157, 0, -173], "the_same_at_the_conduction_band_meV": [281, 0, -259], "mean_distance_from_C_to_its_3_nearest_O_Å": [1.41, 1.411, 1.413], "mean_distance_from_Ga_to_its_3_nearest_O_Å": [1.884, 1.895, 1.907]}, "charge_+1": {"change_in_formation_energy_meV": [67, 0, -84], "the_same_at_the_conduction_band_meV": [108, 0, -112], "mean_distance_from_C_to_its_2_nearest_O_Å": [1.457, 1.459, 1.461], "mean_distance_from_Ga_to_its_4_nearest_O_Å": [1.975, 1.986, 1.998]}, "charge_-3": {"change_in_formation_energy_meV": [206, 0, -193], "mean_distance_from_Ga_to_its_3_nearest_O_Å": [1.974, 1.98, 1.987], "mean_distance_from_C_to_its_1_nearest_Ga_Å": [1.931, 1.94, 1.947]}, "(+3/+1)_between_different_centres_above_the_valence_band_eV": [3.009, 3.054, 3.099], "(+1/-3)_above_the_valence_band_eV": [3.618, 3.583, 3.556]}, "biaxial_strain_on_(0 0 1)": {"strain_%": [-2.0, -1.0, 0.0, 1.0, 2.0], "stress_GPa": [-10.21, -4.89, 0.0, 4.36, 8.01], "volume_change_per_unit_strain": 1.42, "band_gap_eV": [5.648, 5.638, 5.627, 5.625, 5.643], "rise_of_the_valence_top_beyond_its_mean_slope_meV": [0, -1, 0, -4, -19], "charge_+3": {"change_in_formation_energy_meV": [491, 244, 0, -250, -509], "the_same_at_the_conduction_band_meV": [555, 277, 0, -255, -460], "mean_distance_from_C_to_its_3_nearest_O_Å": [1.411, 1.411, 1.411, 1.412, 1.413], "mean_distance_from_Ga_to_its_3_nearest_O_Å": [1.877, 1.887, 1.895, 1.904, 1.912]}, "charge_+1": {"change_in_formation_energy_meV": [-105, -39, 0, 10, -8], "the_same_at_the_conduction_band_meV": [-84, -28, 0, 8, 8], "mean_distance_from_C_to_its_2_nearest_O_Å": [1.453, 1.456, 1.459, 1.462, 1.465], "mean_distance_from_Ga_to_its_4_nearest_O_Å": [1.958, 1.972, 1.986, 2.002, 2.017]}, "charge_-3": {"change_in_formation_energy_meV": [219, 127, 0, -142, -285], "mean_distance_from_Ga_to_its_3_nearest_O_Å": [1.969, 1.974, 1.98, 1.987, 1.997], "mean_distance_from_C_to_its_1_nearest_Ga_Å": [1.921, 1.931, 1.94, 1.946, 1.948]}, "(+3/+1)_between_different_centres_above_the_valence_band_eV": [2.757, 2.913, 3.054, 3.184, 3.305], "(+1/-3)_above_the_valence_band_eV": [3.664, 3.625, 3.583, 3.545, 3.514]}, "uniaxial_stress_along_[1 0 0]": {"strain_%": [-1.0, 0.0, 1.0], "stress_GPa": [-3.24, 0.0, 2.98], "volume_change_per_unit_strain": 0.55, "band_gap_eV": [5.607, 5.627, 5.648], "charge_+3": {"change_in_formation_energy_meV": [197, 0, -202], "the_same_at_the_conduction_band_meV": [138, 0, -138], "mean_distance_from_C_to_its_3_nearest_O_Å": [1.412, 1.411, 1.411], "mean_distance_from_Ga_to_its_3_nearest_O_Å": [1.898, 1.895, 1.892]}, "charge_+1": {"change_in_formation_energy_meV": [22, 0, -36], "the_same_at_the_conduction_band_meV": [2, 0, -15], "mean_distance_from_C_to_its_2_nearest_O_Å": [1.458, 1.459, 1.46], "mean_distance_from_Ga_to_its_4_nearest_O_Å": [1.98, 1.986, 1.993]}, "charge_-3": {"change_in_formation_energy_meV": [-35, 0, 28], "mean_distance_from_Ga_to_its_3_nearest_O_Å": [1.974, 1.98, 1.986], "mean_distance_from_C_to_its_1_nearest_Ga_Å": [1.936, 1.94, 1.944]}, "(+3/+1)_between_different_centres_above_the_valence_band_eV": [2.967, 3.054, 3.137], "(+1/-3)_above_the_valence_band_eV": [3.569, 3.583, 3.599]}}, "run_times": ["HSE06 relaxation and search for lower states of the perfect supercell, in the DFT code (144 atoms): 38 s on one H100.", "HSE06 relaxation and search for lower states, in the DFT code, 3 runs (144 atoms): 41 to 44 s each on one H100.", "HSE06 relaxations and searches for lower states under strain of the perfect supercell, in the DFT code, 2 runs (144 atoms): 71 to 140 s each on one H200.", "HSE06 relaxations and searches for lower states under strain of the perfect supercell, in the DFT code (144 atoms): 72 s on one H100.", "HSE06 relaxations and searches for lower states under strain, in the DFT code, 3 runs (144 atoms): 264 to 367 s each on one H100.", "DD-r²SCAN relaxation and search for lower states of the perfect supercell, in the DFT code (144 atoms): 51 s on one H100.", "DD-r²SCAN relaxation and search for lower states, in the DFT code, 3 runs (144 atoms): 51 to 57 s each on one H100.", "r²SCAN relaxation and search for lower states of the perfect supercell, in the DFT code (144 atoms): 185 s on 8 vCPUs (AMD EPYC).", "r²SCAN relaxation and search for lower states, in the DFT code, 3 runs (144 atoms): 278 to 353 s each on 8 vCPUs (AMD EPYC 9755)."]}